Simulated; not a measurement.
{"series": "Local modes of N_P–v_P in zinc-blende InP, by charge", "what_changes": "the charge", "about": "These values are gathered from the members' own records, and the series may have further members that aren't given here. A pair of members is compared in the methods that have both. The methods disagree on it if two put it in opposite orders, each by more than any stated margin, and it's otherwise too close to tell if one is within that margin. Signs are counted likewise. A percentage is null where the mean size is within the margin. Agreement between methods doesn't show that they're right.", "quantities": [{"quantity": "the harmonic wavenumber of the highest local vibrational mode of the defect's light atoms and their neighbours, in cm⁻¹", "methods_and_checks": ["Plane-wave PAW DFT in VASP, by finite displacements, in cells of 64 to 224 sites. Each method relaxes the defect itself, on one fixed lattice. A mode counts as local only outside the host's phonon bands, so a defect with none may still vibrate faster than one whose mode lies in a gap between them. Another method's value is for the mode that is highest in r²SCAN, though it may not be that method's own highest. It's r²SCAN's value times their ratio, which may be from a smaller cell or fewer k-points. A small v is a vacancy. For modes of heavier atoms, r²SCAN passed a check against 45 measured lines in semiconductors, with none in an oxide. It found no mode for one. Its harmonic values of the rest were 2.0% off on average and 9% at worst, and its changes between defects in one host were 8% off, with the right sign in 269 of the 270 that were over 3%. HSE06 was about 2% off, and PBEsol and RPBE 3 to 4% too low."], "members": [{"member": "-1", "note": "In r²SCAN it lies 34% above the host's phonon bands. The light atom with the largest share is N (95%), which is nearest to In at 2.23 Å and In at 2.25 Å.", "r²SCAN": 456.0, "HSE06": 457.0, "PBEsol": 447.0, "RPBE": 446.0}, {"member": "+1", "note": "In r²SCAN it lies 43% above the host's phonon bands. The light atom with the largest share is N (94%), which is nearest to In at 2.17 Å and In at 2.27 Å. Its form may be metastable in r²SCAN.", "r²SCAN": 487.0, "HSE06": 493.0, "PBEsol": 472.0, "RPBE": 479.0}, {"member": "+3", "note": "In r²SCAN it lies 47% above the host's phonon bands. The light atom with the largest share is N (94%), which is nearest to In at 2.16 Å and In at 2.26 Å.", "r²SCAN": 502.0, "HSE06": 511.0, "PBEsol": 487.0, "RPBE": 487.0}], "agreement": {"margin": 10.0, "all methods": {"on_each_member's_sign": {"agree": 3, "disagree": 0}, "on_each_pair's_order": {"agree": 2, "disagree": 0, "too_close_to_tell": 1}}, "HSE06 against r²SCAN": {"on_each_member's_sign": {"agree": 3, "disagree": 0}, "on_each_pair's_order": {"agree": 3, "disagree": 0}, "mean_difference": 5.33, "mean_absolute_difference_as_percent_of_the_mean_size": 1.1, "mean_absolute_difference_in_changes_between_members_as_percent_of_their_mean_size": 17.4}, "PBEsol against r²SCAN": {"on_each_member's_sign": {"agree": 3, "disagree": 0}, "on_each_pair's_order": {"agree": 3, "disagree": 0}, "mean_difference": -13.0, "mean_absolute_difference_as_percent_of_the_mean_size": 2.7, "mean_absolute_difference_in_changes_between_members_as_percent_of_their_mean_size": 13.0}, "RPBE against r²SCAN": {"on_each_member's_sign": {"agree": 3, "disagree": 0}, "on_each_pair's_order": {"agree": 2, "disagree": 0, "too_close_to_tell": 1}, "mean_difference": -11.0, "mean_absolute_difference_as_percent_of_the_mean_size": 2.3, "mean_absolute_difference_in_changes_between_members_as_percent_of_their_mean_size": 15.2}}}]}